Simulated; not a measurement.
{"subject": "Diffusion of F as an interstitial along the Σ5 (310)[001] symmetric tilt boundary of IrAl (CsCl type)", "series": ["Interstitials diffusing along the Σ5 (310)[001] symmetric tilt boundary of IrAl (CsCl type), in which the moving element changes", "Diffusion of F as an interstitial along grain boundaries of IrAl (CsCl type), in which the boundary changes"], "method": "Plane-wave PAW r²SCAN, at a cutoff of 570 eV, with no spin–orbit coupling, zero-point energy, tunnelling or entropy. The periodic cell has 156 sites and one defect, 9.0 Å from its images. Its size is fixed, as are the atoms at its second boundary, 12.8 Å away. The perfect crystal's cell has 128 sites, and meshes that are about as dense. The perfect crystal's lowest form was also relaxed in r²SCAN in a cell of 432 sites. That changes its lowest energy by -0.21 eV in r²SCAN, and the segregation energies count from there. PBEsol and RPBE take r²SCAN's change. The perfect crystal's barriers are still the smaller cell's. A learned potential proposed the defect's forms and the hops between them, some of several atoms at once, within about 4.5 Å of the boundary. An optimiser of ours then relaxed on r²SCAN's forces the forms that might be lowest, and the forms and saddles of the lowest routes, aiming at 0.03 eV/Å, on 4 k-points and with a Gaussian smearing of 0.25 eV. Those runs had no spin. Hops in which atoms pass from site to site in a ring round the cell, or that take an antisite about half its width from the rest of the defect, were left out. Each relaxed hop was traced from end to end, in steps that move no atom by more than about 1 Å, so a short one may have no points but its ends and its top. No frequencies were calculated. Each energy is a single point on 26 k-points, with a search for lower electronic states, extrapolated from a smearing of 0.15 eV. There the program solves a few k-points and interpolates to the rest, and the search's trials take a coarser mesh. The other methods are such single points on r²SCAN's deciding structures, on 26 k-points, scaled to their own volume of IrAl: PBEsol (510 eV, lengths × 0.9984) and RPBE (510 eV, lengths × 1.0128). Lengths, charges and moments are r²SCAN's. A route is a chain of hops that carries F on without end, at least partly along the named direction, and its migration barrier is its highest point over that defect's lowest form. Each migration barrier counts from the lowest state in its own cell, so where the boundary binds the mover it can have a higher one than the crystal and still carry more.", "known_errors": "In random cases without a gap, a second search, twice as hard and on another potential, changed the easiest direction's value by 0.03 eV on average (2% of the mean value), and by over 0.1 eV in 4 of 32, and the other direction's by 0.02 eV on average (1% of the mean value), and by over 0.1 eV in 3 of 32. In tests, mostly of metals' grain boundaries, a new search in a cell of about twice the area changed the easiest direction's value by 0.15 eV on average (8% of the mean value), and by over 0.1 eV in 7 of 12, and the other direction's by 0.13 eV on average (6% of the mean value), and by over 0.1 eV in 3 of 11. One ordered boundary or interface at 0 K isn't a real one, which is more disordered and has many routes. Perfect IrAl is barely stable against vacancies, and in r²SCAN slightly unstable. ", "lab_check": "Too few measurements could be compared to pass or fail our migration barriers in conducting compounds. The mean error of r²SCAN was 1.56 eV for 3 loosely measured activation energies of guests in films of TiN (205% of their size, with all of ours too high). Such measurements disagree widely, and a film may have open gaps between its grains.", "clean_boundary": {"method": "r²SCAN", "crystal": "CsCl type", "sigma": 5, "disorientation_deg": 36.87, "energy_J_m2": 1.369, "excess_volume_A": 0.5, "work_of_separation_J_m2": 3.67, "roomiest_hole_radius_A": 2.25, "roomiest_hole_radius_in_the_bulk_A": 1.67, "repeat_in_coincidence_cells": 1, "found_by": "A search of 1,011 trials on interatomic potentials, ranked by the learned PET-MAD, varied the grains' slide, the boundary's number of atoms and its repeat, at the crystal's composition. r²SCAN relaxed the lowest candidates, and this is the lowest of those that ended soundly, or the simplest that ties with it."}, "in_the_perfect_crystal": [{"defect": "F as an interstitial", "searched": {"PET-MAD": {"starts": 23, "forms": 2, "paths": 30}, "r²SCAN": {"forms": 2, "paths": 2, "further_tops_looked_at": 1}}, "forms": [{"form": "A", "F": {"neighbours_A": {"Al": [1.78, 1.78]}, "next_atom_beyond_those_A": 2.22, "Voronoi_volume_A3": 9.9, "Bader_charge_e": -0.99}, "over_the_lowest_form_eV": {"r²SCAN": 0.0}}, {"form": "B", "F": {"neighbours_A": {"Al": [1.76, 1.76]}, "next_atom_beyond_those_A": 2.35, "Voronoi_volume_A3": 9.9, "Bader_charge_e": -1.01}, "over_the_lowest_form_eV": {"r²SCAN": 0.01}}], "main_hops": [{"hop": 1, "between_forms": ["A", "A"], "atoms_that_move_A": [["F", 0.74]], "F_at_the_top": {"neighbours_A": {"Al": [1.76, 1.76]}, "next_atom_beyond_those_A": 2.37, "Voronoi_volume_A3": 9.9, "Bader_charge_e": -1.01}, "top_over_its_two_ends_eV": {"r²SCAN": [0.01, 0.01]}, "top_over_the_lowest_form_eV": {"r²SCAN": 0.01}}, {"hop": 2, "between_forms": ["A", "A"], "atoms_that_move_A": [["F", 1.59]], "F_at_the_top": {"neighbours_A": {"Al": [1.74, 2.29, 2.3], "Ir": [2.05, 2.05]}, "next_atom_beyond_those_A": 2.8, "Voronoi_volume_A3": 9.9, "Bader_charge_e": -0.94}, "top_over_its_two_ends_eV": {"r²SCAN": [0.49, 0.49]}, "top_over_the_lowest_form_eV": {"r²SCAN": 0.49}}], "lowest_route_in_any_direction": {"hops_in_a_repeat": 3, "repeat_A": 2.99, "highest_hop": 2, "migration_barrier_eV": {"r²SCAN": 0.49, "PBEsol": 0.39, "RPBE": 0.4}}}], "at_the_boundary": [{"defect": "F as an interstitial", "searched": {"PET-MAD": {"starts": 114, "forms": 27, "paths": 128}, "r²SCAN": {"forms": 4, "paths": 5, "further_tops_looked_at": 9}}, "forms": [{"form": "A", "F": {"height_A": 0.0, "neighbours_A": {"Al": [1.8, 1.8, 1.95]}, "next_atom_beyond_those_A": 2.82, "Voronoi_volume_A3": 11.9, "Bader_charge_e": -1.06}, "over_the_lowest_form_eV": {"r²SCAN": 0.0}}, {"form": "B", "F": {"height_A": 1.09, "neighbours_A": {"Al": [1.92, 1.92], "Ir": [2.12, 2.14]}, "next_atom_beyond_those_A": 2.92, "Voronoi_volume_A3": 12.3, "Bader_charge_e": -0.92}, "over_the_lowest_form_eV": {"r²SCAN": 1.44}}, {"form": "C", "F": {"height_A": 0.0, "neighbours_A": {"Al": [1.72]}, "next_atom_beyond_those_A": 2.32, "Voronoi_volume_A3": 12.0, "Bader_charge_e": -0.86}, "atoms_between_sites": ["Al", "F"], "over_the_lowest_form_eV": {"r²SCAN": 2.58}}], "main_hops": [{"hop": 1, "between_forms": ["A", "A"], "atoms_that_move_A": [["F", 2.98]], "F_at_the_top": {"height_A": 0.04, "neighbours_A": {"Al": [2.03, 2.03, 2.09, 2.09], "Ir": [2.43]}, "next_atom_beyond_those_A": 2.85, "Voronoi_volume_A3": 11.0}, "top_over_its_two_ends_eV": {"r²SCAN": [0.74, 0.74]}, "top_over_the_lowest_form_eV": {"r²SCAN": 0.74}}, {"hop": 2, "between_forms": ["A", "B"], "atoms_that_move_A": [["F", 4.48]], "F_at_the_top": {"height_A": 1.4, "neighbours_A": {"Al": [1.86, 1.97], "Ir": [2.13, 2.21]}, "next_atom_beyond_those_A": 2.64, "Voronoi_volume_A3": 10.7, "Bader_charge_e": -0.96}, "top_over_its_two_ends_eV": {"r²SCAN": [2.75, 1.31]}, "top_over_the_lowest_form_eV": {"r²SCAN": 2.75}}, {"hop": 3, "between_forms": ["A", "C"], "atoms_that_move_A": [["F", 2.77], ["Al", 0.9]], "F_at_the_top": {"height_A": 0.0, "neighbours_A": {"Al": [1.66]}, "next_atom_beyond_those_A": 2.34, "Voronoi_volume_A3": 12.4, "Bader_charge_e": -0.91}, "top_over_its_two_ends_eV": {"r²SCAN": [2.78, 0.2]}, "top_over_the_lowest_form_eV": {"r²SCAN": 2.78}}, {"hop": 4, "between_forms": ["C", "B"], "atoms_that_move_A": [["F", 3.21]], "F_at_the_top": {"height_A": 0.42, "neighbours_A": {"Ir": [2.02, 2.02]}, "next_atom_beyond_those_A": 2.34, "Voronoi_volume_A3": 11.4, "Bader_charge_e": -0.79}, "top_over_its_two_ends_eV": {"r²SCAN": [1.09, 2.23]}, "top_over_the_lowest_form_eV": {"r²SCAN": 3.67}}], "lowest_route_along_[001]": {"hops_in_a_repeat": 1, "repeat_A": {"[001]": 2.99, "[1-30]": 0.0}, "highest_hop": 1, "migration_barrier_eV": {"r²SCAN": 0.74, "PBEsol": 0.6, "RPBE": 0.61}}, "lowest_route_along_[1-30]": {"hops_in_a_repeat": 3, "repeat_A": {"[001]": 2.99, "[1-30]": 9.47}, "highest_hop": 4, "migration_barrier_eV": {"r²SCAN": 3.67, "PBEsol": 3.39, "RPBE": 3.32}}}], "result": {"in the perfect crystal": {"migration_barrier_eV": {"r²SCAN": 0.49, "PBEsol": 0.39, "RPBE": 0.4}}, "along [001]": {"migration_barrier_eV": {"r²SCAN": 0.74, "PBEsol": 0.6, "RPBE": 0.61}}, "along [1-30]": {"migration_barrier_eV": {"r²SCAN": 3.67, "PBEsol": 3.39, "RPBE": 3.32}}, "segregation_energy_eV_negative_if_bound": {"r²SCAN": -3.84, "PBEsol": -3.66, "RPBE": -3.44}, "easiest_top_over_the_lowest_state_in_the_perfect_crystal_eV": {"r²SCAN": -3.1, "PBEsol": -3.06, "RPBE": -2.83}, "easiest_direction_less_the_perfect_crystal_eV": {"r²SCAN": 0.25, "PBEsol": 0.21, "RPBE": 0.21}, "agreement": "The methods agree on the sign. In r²SCAN, PBEsol and RPBE the migration barrier is higher along the boundary. They span 0.04 eV, or 16% of the largest.", "with_the_segregation_energy_counted": {"about": "That difference plus the segregation energy is the change in the activation energy of the flux that this defect carries, while it's dilute and in equilibrium with the perfect crystal. A strongly bound one soon fills its sites, and then gains less. Another defect may carry more.", "easiest_direction_less_the_perfect_crystal_eV": {"r²SCAN": -3.59, "PBEsol": -3.45, "RPBE": -3.23}, "agreement": "The methods agree on the sign. In r²SCAN, PBEsol and RPBE that flux has a lower activation energy along the boundary. They span 0.36 eV, or 10% of the largest."}, "log10_rates": {"about": "The common logarithm of (kT/h) exp(−E/kT), per second, with that migration barrier as E. The prefactor is assumed, and entropies and correlation are left out, so it may be off by a few powers of ten. It's for a defect that is already there.", "at_100_C": {"easiest direction": {"r²SCAN": 2.9, "PBEsol": 4.8, "RPBE": 4.7, "spread": 1.9}, "perfect crystal": {"r²SCAN": 6.3, "PBEsol": 7.6, "RPBE": 7.5, "spread": 1.3}}, "at_400_C": {"easiest direction": {"r²SCAN": 7.6, "PBEsol": 8.7, "RPBE": 8.6, "spread": 1.1}, "perfect crystal": {"r²SCAN": 9.5, "PBEsol": 10.2, "RPBE": 10.2, "spread": 0.7}}}}, "structures": {"of": "F as an interstitial, at the boundary, relaxed in r²SCAN", "cell_A": [[8.9808, 0.0, 0.0], [0.0, 9.4666, 0.0], [0.0, 0.0, 25.6128]], "boundary_at_z_A": 12.81, "symbols": "Al Ir Ir Al Al Al Al Ir Al Ir Ir Al Al Al Al Ir Al Ir Ir Al Al Al Al Ir Ir Ir Al Al Ir Al Ir Ir Al Al Ir Ir Al Ir Al Al Ir Ir Al Al Ir Al Ir Ir Al Al Ir Ir Al Al Ir Al Ir Ir Al Al Ir Ir Al Ir Al Al Ir Ir Ir Ir Al Al Ir Al Ir Ir Al Al Ir Ir Al Ir Al Al Ir Ir Al Al Ir Al Ir Ir Al Al Ir Ir Al Al Ir Al Ir Ir Al Al Ir Ir Al Ir Al Al Ir Ir Ir Ir Al Al Ir Al Ir Ir Al Al Ir Ir Al Ir Al Al Ir Ir Al Al Ir Al Ir Ir Al Al Ir Ir Al Al Ir Al Ir Ir Al Al Ir Ir Al Ir Al Al Ir Ir F", "lowest_form_A": [[1.5, 4.19, 0.0], [0.0, 9.08, 0.0], [0.0, 6.04, 1.29], [1.5, 1.36, 1.3], [1.5, 7.98, 1.96], [1.5, 7.98, 23.66], [1.5, 1.36, 24.31], [0.0, 6.04, 24.32], [4.49, 4.19, 0.0], [2.99, 9.08, 0.0], [2.99, 6.04, 1.29], [4.49, 1.36, 1.3], [4.49, 7.98, 1.96], [4.49, 7.98, 23.66], [4.49, 1.36, 24.31], [2.99, 6.04, 24.32], [7.48, 4.19, 0.0], [5.99, 9.08, 0.0], [5.99, 6.04, 1.29], [7.48, 1.36, 1.3], [7.48, 7.98, 1.96], [7.48, 7.98, 23.66], [7.48, 1.36, 24.31], [5.99, 6.04, 24.32], [0.0, 3.26, 2.08], [0.0, 0.39, 3.08], [1.5, 5.18, 3.08], [1.5, 2.36, 3.99], [0.0, 7.09, 4.04], [1.5, 8.96, 4.98], [0.0, 4.24, 4.97], [0.0, 1.41, 5.89], [1.5, 6.16, 5.9], [1.5, 3.31, 6.88], [0.0, 8.06, 6.89], [0.0, 5.22, 7.77], [1.5, 0.51, 7.81], [0.0, 2.38, 8.75], [1.5, 7.1, 8.8], [1.5, 4.3, 9.71], [-0.01, 9.07, 9.7], [-0.06, 6.18, 10.61], [1.5, 1.51, 10.83], [1.5, 8.22, 11.45], [-0.02, 3.43, 11.5], [1.5, 5.09, 12.81], [-0.01, 0.49, 12.81], [-0.02, 3.43, 14.11], [1.5, 8.21, 14.17], [1.5, 1.51, 14.78], [-0.06, 6.18, 15.0], [-0.01, 9.08, 15.92], [1.5, 4.3, 15.9], [1.5, 7.1, 16.81], [0.0, 2.38, 16.87], [1.5, 0.51, 17.81], [0.0, 5.22, 17.84], [0.0, 8.06, 18.73], [1.5, 3.31, 18.74], [1.5, 6.16, 19.71], [0.0, 1.41, 19.72], [-0.0, 4.24, 20.64], [1.5, 8.96, 20.64], [0.0, 7.09, 21.57], [1.5, 2.36, 21.63], [1.5, 5.18, 22.54], [0.0, 0.39, 22.54], [0.0, 3.26, 23.53], [2.99, 3.26, 2.08], [2.99, 0.39, 3.08], [4.49, 5.18, 3.08], [4.49, 2.36, 3.99], [2.99, 7.09, 4.04], [4.49, 8.96, 4.97], [3.0, 4.24, 4.97], [2.99, 1.41, 5.89], [4.49, 6.16, 5.9], [4.49, 3.31, 6.88], [2.99, 8.06, 6.89], [2.99, 5.22, 7.77], [4.49, 0.51, 7.8], [3.0, 2.38, 8.75], [4.51, 7.11, 8.78], [4.51, 4.28, 9.7], [3.0, 9.07, 9.7], [3.06, 6.18, 10.61], [4.5, 1.49, 10.84], [4.49, 8.11, 11.51], [3.01, 3.43, 11.5], [4.5, 5.31, 12.81], [3.01, 0.49, 12.81], [3.01, 3.43, 14.11], [4.49, 8.12, 14.11], [4.5, 1.49, 14.77], [3.06, 6.18, 15.0], [3.0, 9.08, 15.92], [4.51, 4.29, 15.92], [4.51, 7.11, 16.83], [3.0, 2.38, 16.87], [4.49, 0.51, 17.81], [2.99, 5.22, 17.84], [2.99, 8.06, 18.73], [4.49, 3.31, 18.74], [4.49, 6.16, 19.71], [2.99, 1.41, 19.72], [2.99, 4.24, 20.64], [4.49, 8.96, 20.64], [2.99, 7.09, 21.57], [4.49, 2.36, 21.63], [4.49, 5.18, 22.53], [2.99, 0.39, 22.54], [2.99, 3.26, 23.53], [5.99, 3.26, 2.09], [5.99, 0.39, 3.08], [7.48, 5.18, 3.08], [7.48, 2.36, 3.99], [5.99, 7.09, 4.04], [7.49, 8.96, 4.97], [5.99, 4.24, 4.98], [5.99, 1.41, 5.89], [7.49, 6.16, 5.9], [7.49, 3.31, 6.88], [5.99, 8.06, 6.88], [5.99, 5.22, 7.79], [7.48, 0.51, 7.8], [5.99, 2.38, 8.74], [7.47, 7.11, 8.78], [7.47, 4.28, 9.7], [5.99, 9.07, 9.71], [5.99, 6.21, 10.7], [7.48, 1.49, 10.84], [7.49, 8.11, 11.51], [5.99, 3.43, 11.52], [7.48, 5.31, 12.81], [5.99, 0.4, 12.81], [5.99, 3.43, 14.1], [7.49, 8.11, 14.11], [7.48, 1.49, 14.77], [5.99, 6.21, 14.92], [5.99, 9.08, 15.9], [7.47, 4.29, 15.92], [7.47, 7.11, 16.83], [5.99, 2.38, 16.87], [7.48, 0.51, 17.81], [5.99, 5.22, 17.83], [5.99, 8.06, 18.73], [7.49, 3.31, 18.74], [7.48, 6.16, 19.71], [5.99, 1.41, 19.72], [5.99, 4.24, 20.63], [7.49, 8.96, 20.64], [5.99, 7.09, 21.57], [7.48, 2.36, 21.63], [7.48, 5.18, 22.53], [5.99, 0.39, 22.54], [5.99, 3.26, 23.53], [1.5, 7.04, 12.8]], "top_of_the_easiest_route_A": [[1.5, 4.19, 0.0], [0.0, 9.08, 0.0], [0.0, 6.04, 1.29], [1.5, 1.36, 1.3], [1.5, 7.98, 1.96], [1.5, 7.98, 23.66], [1.5, 1.36, 24.31], [0.0, 6.04, 24.32], [4.49, 4.19, 0.0], [2.99, 9.08, 0.0], [2.99, 6.04, 1.29], [4.49, 1.36, 1.3], [4.49, 7.98, 1.96], [4.49, 7.98, 23.66], [4.49, 1.36, 24.31], [2.99, 6.04, 24.32], [7.48, 4.19, 0.0], [5.99, 9.08, 0.0], [5.99, 6.04, 1.29], [7.48, 1.36, 1.3], [7.48, 7.98, 1.96], [7.48, 7.98, 23.66], [7.48, 1.36, 24.31], [5.99, 6.04, 24.32], [0.0, 3.26, 2.09], [0.0, 0.39, 3.07], [1.5, 5.18, 3.08], [1.5, 2.36, 3.98], [-0.0, 7.09, 4.04], [1.5, 8.95, 4.97], [-0.0, 4.24, 4.98], [0.0, 1.41, 5.89], [1.5, 6.15, 5.9], [1.5, 3.3, 6.87], [-0.0, 8.05, 6.88], [-0.0, 5.22, 7.8], [1.5, 0.5, 7.79], [0.0, 2.37, 8.74], [1.5, 7.1, 8.78], [1.5, 4.29, 9.71], [-0.01, 9.07, 9.68], [-0.0, 6.2, 10.71], [1.52, 1.48, 10.79], [1.45, 8.13, 11.45], [-0.0, 3.41, 11.52], [1.52, 5.24, 12.8], [0.06, 0.44, 12.82], [-0.0, 3.43, 14.1], [1.45, 8.15, 14.16], [1.49, 1.52, 14.86], [-0.0, 6.22, 14.9], [-0.01, 9.09, 15.94], [1.5, 4.32, 15.91], [1.5, 7.12, 16.82], [-0.0, 2.39, 16.88], [1.5, 0.52, 17.82], [0.0, 5.23, 17.82], [0.0, 8.06, 18.73], [1.5, 3.32, 18.74], [1.5, 6.17, 19.71], [0.0, 1.42, 19.73], [0.0, 4.25, 20.63], [1.5, 8.96, 20.64], [-0.0, 7.1, 21.57], [1.5, 2.37, 21.63], [1.5, 5.18, 22.54], [0.0, 0.4, 22.54], [0.0, 3.26, 23.53], [2.99, 3.26, 2.08], [2.99, 0.39, 3.07], [4.49, 5.18, 3.08], [4.49, 2.36, 3.98], [2.99, 7.09, 4.03], [4.49, 8.95, 4.97], [2.99, 4.24, 4.98], [2.99, 1.41, 5.88], [4.49, 6.15, 5.9], [4.49, 3.3, 6.87], [2.99, 8.04, 6.86], [2.99, 5.21, 7.77], [4.49, 0.5, 7.8], [2.99, 2.37, 8.73], [4.48, 7.1, 8.78], [4.49, 4.29, 9.71], [2.99, 9.05, 9.67], [2.99, 6.17, 10.64], [4.47, 1.48, 10.79], [4.54, 8.13, 11.45], [2.99, 3.43, 11.5], [4.47, 5.24, 12.8], [3.0, 1.04, 12.88], [3.0, 3.47, 14.12], [4.54, 8.15, 14.16], [4.5, 1.52, 14.86], [2.99, 6.2, 14.96], [3.0, 9.08, 15.92], [4.49, 4.32, 15.91], [4.48, 7.12, 16.82], [3.0, 2.4, 16.89], [4.49, 0.52, 17.82], [3.0, 5.23, 17.84], [2.99, 8.06, 18.74], [4.49, 3.32, 18.74], [4.49, 6.17, 19.71], [2.99, 1.42, 19.73], [2.99, 4.25, 20.64], [4.49, 8.96, 20.64], [2.99, 7.1, 21.58], [4.49, 2.37, 21.63], [4.49, 5.18, 22.54], [2.99, 0.4, 22.54], [2.99, 3.26, 23.53], [5.99, 3.26, 2.09], [5.99, 0.39, 3.07], [7.48, 5.18, 3.08], [7.48, 2.36, 3.99], [5.99, 7.09, 4.04], [7.48, 8.95, 4.97], [5.99, 4.24, 4.98], [5.99, 1.41, 5.89], [7.48, 6.15, 5.91], [7.48, 3.3, 6.88], [5.99, 8.05, 6.88], [5.99, 5.22, 7.8], [7.48, 0.51, 7.79], [5.99, 2.37, 8.74], [7.48, 7.09, 8.8], [7.48, 4.28, 9.72], [6.0, 9.07, 9.68], [5.99, 6.2, 10.71], [7.48, 1.48, 10.83], [7.49, 8.14, 11.5], [5.99, 3.41, 11.52], [7.49, 5.29, 12.8], [5.93, 0.44, 12.82], [5.99, 3.44, 14.1], [7.49, 8.15, 14.11], [7.49, 1.5, 14.78], [5.99, 6.22, 14.9], [6.0, 9.09, 15.93], [7.48, 4.3, 15.9], [7.48, 7.11, 16.82], [5.99, 2.39, 16.88], [7.48, 0.53, 17.82], [5.99, 5.23, 17.82], [5.99, 8.06, 18.73], [7.48, 3.32, 18.74], [7.48, 6.17, 19.71], [5.99, 1.42, 19.73], [5.99, 4.25, 20.63], [7.48, 8.96, 20.64], [5.99, 7.1, 21.57], [7.48, 2.37, 21.63], [7.48, 5.18, 22.54], [5.99, 0.4, 22.54], [5.99, 3.26, 23.53], [3.0, 8.08, 12.76]]}, "run_times": ["search for forms and paths on the learned potential PET-MAD (157 atoms): 1,966 s on 16 vCPUs (AMD EPYC).", "r²SCAN relaxations of forms, paths and saddles in the DFT code, 22 runs (129 to 157 atoms): 153 to 3,801 s each on 8 vCPUs (AMD EPYC, Intel Xeon).", "search for forms and paths on the learned potential PET-MAD, 10 runs (129 to 157 atoms): 3 to 2,019 s each on 8 vCPUs (AMD EPYC, Intel Xeon).", "r²SCAN single point, with a search for lower electronic states, in the DFT code, 10 runs (129 to 433 atoms): 43 to 105 s each on one H100.", "PBEsol stresses of the perfect crystal, for its lattice, in the DFT code (2 atoms): 8 s on 16 vCPUs (AMD EPYC).", "PBEsol single point, with a search for lower electronic states, in the DFT code, 5 runs (129 to 157 atoms): 22 to 30 s each on one H100.", "RPBE stresses of the perfect crystal, for its lattice, in the DFT code (2 atoms): 8 s on 16 vCPUs (AMD EPYC).", "RPBE single point, with a search for lower electronic states, in the DFT code, 3 runs (157 atoms): 25 to 32 s each on one H100.", "r²SCAN single point, with a search for lower electronic states, in the DFT code, 6 runs (128 to 156 atoms): 233 to 903 s each on 16 vCPUs (AMD EPYC).", "PBEsol single point, with a search for lower electronic states, in the DFT code, 3 runs (128 to 156 atoms): 115 to 556 s each on 16 vCPUs (AMD EPYC, Intel Xeon).", "RPBE single point, with a search for lower electronic states, in the DFT code, 5 runs (128 to 156 atoms): 110 to 422 s each on 16 vCPUs (AMD EPYC, Intel Xeon).", "r²SCAN relaxation (129 atoms): 102 s on 8 vCPUs (AMD EPYC).", "r²SCAN relaxation (433 atoms): 24 s on one H100."]}